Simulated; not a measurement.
{"formula": "Bi4F15", "space_group": "R-3c", "property": "orbital make-up of the electronic states", "method": {"name": "r²SCAN, with Löwdin's projections of the states", "program": "our DFT code", "known_error": "In our tests on 61 crystals, our DFT code and VASP agreed within 0.05 eV on a centre and 1 point on a share nine times in ten, but another choice of orbitals often changes a share by 10 to 60% of itself, and typically moves a centre by 0.1 eV, or by 0.3 for an early metal's d and 0.7 for a metal's p."}, "notes": ["Our DFT code projects the states on free atoms' orbitals, made orthogonal by Löwdin's method, and our own script averages over energy, so counts and shares are approximate.", "A shell's centre is the mean energy of the middle 80% of its filled states, over all its element's atoms, and its marks are the means around their 10% and 90% points. Its count includes its share of the bonds, so a formally empty shell has one too.", "What a shell has below the lowest energy that is counted, as in the 2s bands of N, O and F, is left out, so its count can be short.", "Energies are from the Fermi level, and states are counted down to −12 eV, or −17 for Bi 6s. A shell may have gaps between its marks, so its centre is a mean and needn't be a level. Weight in a distant band can pull a mark far out, and the centre too.", "Densities of states are of both spins, and are converged to about 5%, except beside narrow peaks and in dips. Those at the Fermi level are averaged over about 0.1 eV, so beside a steep edge they take in its tail.", "The rest of the states lies in shells that aren't named, such as most elements' outer s, or in no orbital, as between the atoms.", "These states are calculated without spin–orbit coupling, which would split Bi 6p.", "The remaining notes are on the crystal's structure and ground state.", "Without a U, r²SCAN can turn an insulating oxide or halide with moments into a metal.", "r²SCAN can give a metal moments that are too large, or that the real one lacks, and can choose the wrong order."], "caution": "The crystal's structure or ground state is in some doubt; see the notes after the results.", "structure": {"cell": {"a": 13.17, "c": 11.868}, "sites": [["Bi", "6a", 0, 0, 0.25], ["Bi", "18e", 0.4223, 0, 0.25], ["F", "18e", 0.7249, 0, 0.25], ["F", "36f", 0.0575, 0.4766, 0.633], ["F", "36f", 0.0611, 0.1414, 0.1494]], "relaxed_in": "r²SCAN", "starting_structure": "a guess, made by putting other elements into another crystal's structure, and relaxing or resizing it with learned potentials"}, "values": {"filled_shells": {"Bi 6s": {"electrons_per_atom": 1.5, "centre_eV": -7.88, "lower_mark_eV": -10.2, "upper_mark_eV": -0.7}, "Bi 6p": {"electrons_per_atom": 0.9, "centre_eV": -4.8, "lower_mark_eV": -5.9, "upper_mark_eV": -2.9}, "F 2p": {"electrons_per_atom": 5.6, "centre_eV": -3.2, "lower_mark_eV": -5.5, "upper_mark_eV": -2.0}}, "states_at_the_fermi_level_per_eV_per_atom": 0.24, "mean_states_per_eV_per_atom_in_ranges_from_the_fermi_level": {"−1.5 to 0 eV": 0.13, "−0.3 to 0 eV": 0.2, "0 to 0.3 eV": 0.17, "0 to 1.5 eV": 0.078}, "shares_at_the_fermi_level_percent": {"F 2p": 62, "Bi 6s": 32, "Bi 6p": 4, "the rest": 2}, "states_at_the_fermi_level_per_eV_per_atom_of_its_element": {"Bi 6s": 0.37, "Bi 6p": 0.044, "F 2p": 0.19}}, "ground_state": {"method": "r²SCAN", "program": "our DFT code", "energy_above_hull_meV_per_atom": 3, "magnetic_order": "ferromagnetic", "kind_of_order_is_decided_in_this_method": false}, "notes_on_the_results": {"notes": ["Within 1.5 eV of the Fermi level the density of states, per eV and atom and averaged over about 0.1 eV, is highest (0.46) at the upper end of that range. Unaveraged, it is under 0.002, as in a gap or a very light band, from about +0.33 to +1.28 eV.", "The remaining notes are on the crystal's structure and ground state.", "The magnetic order is undecided, since the lowest states are too close to rank with confidence.", "The ground state's Fermi level lies about 0.3 eV below a gap of about 1.0 eV, with 2 holes between them for every 38 atoms.", "By the formula's charges, its Bi has a partly filled s shell, so in the real crystal those ions may split into two valences, and have no moments. In our tests the lowest forms of BaBiO₃, SrBiO₃ and BiO₂ had two Bi sites and no moments."]}, "run_times": {"this_property": ["Our DFT code, r²SCAN single point with density of states, 2 runs (38 atoms, 8×8×8 k-mesh for the density of states, spin-polarised): 2.7 min (5×5×5 k-mesh) and 5.5 min (7×7×7 k-mesh) on 16 vCPUs (AMD EPYC)."]}}